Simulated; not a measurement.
{"property": "nucleation of a metal on a surface: a small cluster, flat against heaped", "metal": "Fe", "atoms": 5, "substrate": "bare Si(100), with buckled dimers (p(2×2))", "series": ["Fe clusters on bare Si(100), with buckled dimers (p(2×2)), by the number of atoms", "Clusters of 5 atoms on bare Si(100), with buckled dimers (p(2×2)), by the metal", "Clusters of 5 Fe atoms, by the substrate"], "slab": "The slab was cut from the bulk crystal, with 7 atomic layers and an H-capped back. The lowest 2 layers and their H are held. Its cell has 72 atoms. The p(2×2) buckling stands in for the real face's closely related c(4×2).", "method": "Plane-wave PAW DFT, with a dipole correction, a 2×2 k-mesh shifted off Γ and 0.03 eV of Gaussian smearing, from which the energies are extrapolated to none. r²SCAN+rVV10 (cutoff 510 eV) chose the structures. PBEsol (510 eV) and rev-vdW-DF2 (510 eV) relaxed those again wherever they give a value, with no wider search. All are on r²SCAN+rVV10's lattice. In the DFT code each final energy had a search for lower electronic states with collinear spins, which doesn't try every magnetic order. There is no spin–orbit, zero-point or thermal term, and no vibrations were calculated. The free atom is in each method's lowest state, which needn't be the real atom's.", "search": "The learned potentials PET-MAD-S v1.6.0 and PET-OMat-S v1.0.0 (with D3) and a third one relaxed 610 random, grown and altered starts, some of them as deep as the lone adatom, and any that split or came within 4.3 Å of its periodic image was dropped. r²SCAN+rVV10 at 450 eV on a 1×1 k-mesh shifted off Γ began to relax 49 of their low structures, and went on with 17, of which 7 had the full settings. A potential also chose some of the relaxations' steps, but every structure here ends on DFT's own forces (at most 0.06 eV/Å, or 0.08 in the other relaxed methods). The lone adatom was relaxed from a structure that another search had found.", "definitions": "A cluster is heaped if an atom sits on top of others, or stands over 1.2 Å above one and clearly further from the slab, so an upright one counts. Any other is called flat, and can be tilted, puckered or even three-dimensional. Either may be a saddle. One under which a bond of the slab has parted counts apart, as reacted. Reactions, alloying and defects weren't searched for. But for their difference, the energies are of the lower of flat and heaped, and a positive binding is a gain.", "known_errors": "This method missed our own marks against measurements. In r²SCAN+rVV10, dimers' binding on metals had a median error of 47% (0.09 eV; always guessing the measured median gives 34%), too strong in 6 of 14, with the right sign in 10 of 11 changes over 0.1 eV. Lone atoms' binding, nearly all on metals, had a median error of 26% (0.53 eV; always guessing the measured median gives 15%), too strong in 21 of 26, with the right sign in 48 of 62 changes over 0.1 eV. Whether the flat cluster of six is the lower gave the observed wetting in 50 of 59 pairs, and wrongly said 'wets' in 9 and 'does not wet' in 0, while guessing that metals alone are wetted gets 50. No nitride, silica or passivated face was among these. A search of twice the effort from another seed, on 25 random pairs of this sort, ended over 0.1 eV lower for 8 of 129 structures and as much higher for 1 (by at most 1.2 eV, or 11% of that one's binding against free atoms). It found 6 forms that the first hadn't, and missed 3. With a denser mesh (and a metal one layer thicker) or a wider sheet, the binding per atom of 12 clusters of four against free atoms moved by at most 0.09 eV (2%). Heaped less flat moved by at most 0.11 eV (10% of its mean size), but for one case whose new search missed the lowest heap, by 2.0 eV.", "doubts": ["Some of these results are doubtful; see the notes after them."], "note": "Its flat form's atoms differ in height by 1.6 Å, so that form isn't a level layer.", "structures_in_r²SCAN+rVV10": {"surface_cell_ang": [[10.87, 0.0], [0.0, 10.87]], "flat": {"shape": "three-dimensional", "raised_atoms": 0, "distances_between_neighbours_ang": [2.37, 2.39, 2.4, 2.4, 2.5, 2.66, 2.95], "each_atom's_nearest_in_the_slab_ang": ["Si 2.40, Si 2.40, Si 2.51", "Si 2.37, Si 2.38, Si 2.58", "Si 2.50, Si 2.51, Si 2.58, Si 2.60, Si 2.63", "Si 2.52, Si 2.54, Si 2.64, Si 2.66, Si 2.66", "Si 2.20, Si 2.27, Si 2.29, Si 2.30, Si 2.31, Si 2.35"], "heights_over_the_clean_slab's_highest_atom_but_H_ang": [0.8, 0.81, -0.75, -0.72, -0.64], "largest_move_of_a_slab_atom_but_H_ang": 0.78, "bader_charge_e": 0.84, "atoms'_Hirshfeld_moments_muB": [3.1, 3.2, 2.9, 3.0, 0.1], "moment_of_the_cell_muB": 14.0, "highest_filled_and_lowest_empty_level_on_the_mesh_from_the_vacuum_eV": [-4.83, -4.38], "binding_within_the_cluster_lifted_off_and_frozen_eV": 8.36, "binding_of_that_frozen_cluster_to_the_slab_eV": 12.16, "distance_to_its_periodic_image_ang": 7.4, "atoms_from_its_middle_ang": ["Fe 1.49 -1.50 0.90", "Fe -0.39 0.38 0.91", "Fe -0.33 -1.41 -0.65", "Fe 1.46 0.34 -0.62", "Fe -2.22 2.19 -0.54"], "nearest_slab_atoms_ang": ["Si -0.83 0.85 -1.59", "Si -3.73 3.71 -1.31", "Si -4.45 1.80 -0.15", "Si -2.34 2.32 -2.83", "Si -1.82 4.42 -0.12", "Si -2.51 -0.10 -0.08", "Si 0.06 2.52 -0.01", "Si 3.66 -1.02 -0.01", "Si 0.92 -3.64 -0.04", "Si 1.96 -1.96 -1.52", "Si 0.52 -0.54 -2.92", "Si 4.60 0.78 -1.29", "Si 3.19 2.26 -2.57", "Si -2.31 -3.19 -2.55", "Si -0.84 -4.64 -1.31", "Si 1.70 3.66 -1.32"]}, "heaped": {"shape": "three-dimensional", "raised_atoms": 2, "distances_between_neighbours_ang": [2.37, 2.37, 2.4, 2.4, 2.61, 2.65, 2.65, 2.71, 2.71], "each_atom's_nearest_in_the_slab_ang": ["Si 2.33, Si 2.34", "Si 2.40, Si 2.40, Si 2.46", "Si 2.33, Si 2.34", "Si 2.39, Si 2.40, Si 2.46", "Si 2.21, Si 2.24, Si 2.24, Si 2.41, Si 2.41, Si 2.44"], "heights_over_the_clean_slab's_highest_atom_but_H_ang": [1.65, 1.11, 1.65, 1.11, -0.72], "largest_move_of_a_slab_atom_but_H_ang": 0.7, "bader_charge_e": 0.39, "atoms'_Hirshfeld_moments_muB": [3.4, 3.3, 3.4, 3.3, 1.5], "moment_of_the_cell_muB": 16.0, "highest_filled_and_lowest_empty_level_on_the_mesh_from_the_vacuum_eV": [-4.06, -3.99], "binding_within_the_cluster_lifted_off_and_frozen_eV": 10.18, "binding_of_that_frozen_cluster_to_the_slab_eV": 9.84, "distance_to_its_periodic_image_ang": 8.6, "atoms_from_its_middle_ang": ["Fe -0.94 -0.91 0.69", "Fe 1.36 -1.36 0.15", "Fe 0.94 0.91 0.69", "Fe -1.36 1.36 0.15", "Fe 0.00 0.00 -1.68"], "nearest_slab_atoms_ang": ["Si 0.00 0.00 -3.89", "Si 1.51 -1.52 -2.30", "Si -1.51 1.52 -2.30", "Si -0.45 -2.30 -1.11", "Si 0.45 2.30 -1.11", "Si -2.33 -0.42 -1.12", "Si 2.33 0.43 -1.12"]}, "reacted": {"shape": "planar", "distances_between_neighbours_ang": [2.35, 2.38, 2.79, 2.85], "each_atom's_nearest_in_the_slab_ang": ["Si 2.23, Si 2.34, Si 2.39, Si 2.43, Si 2.48, Si 2.51", "Si 2.27, Si 2.36, Si 2.41, Si 2.47, Si 2.58", "Si 2.27, Si 2.43, Si 2.49, Si 2.49, Si 2.57, Si 2.57", "Si 2.23, Si 2.26, Si 2.28, Si 2.32, Si 2.33", "Si 2.31, Si 2.31, Si 2.36, Si 2.44, Si 2.46, Si 2.48"], "heights_over_the_clean_slab's_highest_atom_but_H_ang": [-1.95, -3.0, -2.97, -2.05, -1.92], "slab_bonds_parted": {"Si–Si": 1}, "largest_move_of_a_slab_atom_but_H_ang": 1.0, "atoms'_Hirshfeld_moments_muB": [1.5, 2.0, 2.2, 2.0, 1.8], "moment_of_the_cell_muB": 10.0, "highest_filled_and_lowest_empty_level_on_the_mesh_from_the_vacuum_eV": [-4.93, -4.64], "distance_to_its_periodic_image_ang": 5.9, "atoms_from_its_middle_ang": ["Fe -1.50 1.99 0.43", "Fe -3.31 3.07 -0.62", "Fe -0.36 0.17 -0.59", "Fe 1.48 -1.71 0.33", "Fe 3.68 -3.51 0.46"], "nearest_slab_atoms_ang": ["Si 3.46 -1.17 1.20", "Si 0.01 3.57 -0.05", "Si 1.08 -3.88 0.83", "Si 0.97 -1.15 -1.88", "Si -4.63 4.45 -1.84", "Si -0.59 -2.38 -0.36", "Si 5.33 -2.02 -0.18", "Si 3.77 -3.58 -1.85", "Si 2.18 0.41 -0.29", "Si -1.66 1.84 -1.89", "Si 2.40 -5.10 -0.74", "Si -4.44 1.69 0.93", "Si 0.71 1.53 1.20", "Si -2.05 4.24 1.15", "Si -1.95 -0.88 0.91", "Si 2.57 -2.96 2.56", "Si 6.05 -4.02 1.03", "Si 4.36 -4.72 2.52", "Si -1.10 0.71 2.52", "Si -2.82 2.48 2.51", "Si -3.13 0.45 -0.70", "Si -3.16 3.12 -3.20", "Si -0.39 0.35 -3.19", "Si -5.91 3.07 -0.34", "Si -3.25 5.69 -0.32", "Si 3.62 -6.29 0.88"]}}, "lone_adatom": {"binding_against_the_free_atom_eV": {"r²SCAN+rVV10": 4.87, "PBEsol": 6.18, "rev-vdW-DF2": 5.13}, "in_r²SCAN+rVV10": {"each_atom's_nearest_in_the_slab_ang": ["Si 2.29, Si 2.32, Si 2.35, Si 2.46, Si 2.47, Si 2.47"], "heights_over_the_clean_slab's_highest_atom_but_H_ang": [-1.96], "largest_move_of_a_slab_atom_but_H_ang": 0.93, "atoms'_Hirshfeld_moments_muB": [1.7], "moment_of_the_cell_muB": 2.0, "highest_filled_and_lowest_empty_level_on_the_mesh_from_the_vacuum_eV": [-5.21, -4.55]}}, "free_atom's_unpaired_electrons": {"r²SCAN+rVV10": 4.0, "PBEsol": 4.0, "rev-vdW-DF2": 4.0, "HSE06+D3(BJ)": 4.0}, "bulk_metal_cohesive_energy_eV": {"r²SCAN+rVV10": 4.88, "PBEsol": 5.66, "rev-vdW-DF2": 5.03}, "clean_slab_in_r²SCAN+rVV10": {"band_edges_from_the_vacuum_on_a_2x2_mesh_through_Gamma_eV": [-5.36, -4.98]}, "other_runs": "Those of the lone adatom, the clean slab and the other references are in this pair's record of two atoms, and each smaller cluster's in its own.", "notes_on_the_results": {"doubts": ["The lone adatom lies 2.0 Å below the slab's highest atom but H, and so in the surface or a hollow of it.", "An atom of the flat cluster of 4 lies 3.4 Å below the slab's highest atom but H, and so in the surface or a hollow of it.", "Under the heaped cluster of 4, a slab atom over 4.5 Å away moved by 1.0 Å, so its energy may include a change of the surface itself.", "An atom of the heaped cluster of 4 lies 2.0 Å below the slab's highest atom but H, and so in the surface or a hollow of it.", "An atom of the flat cluster lies 0.8 Å below the slab's highest atom but H, and so in the surface or a hollow of it.", "An atom of the heaped cluster lies 0.7 Å below the slab's highest atom but H, and so in the surface or a hollow of it.", "The lowest clusters of 2, 3 and 4 lie at another depth than this size's, by over 1.5 Å. So a binding that counts from such a one includes a change of place, and can be large and of either sign.", "No energy in HSE06+D3(BJ) is given that would use r²SCAN+rVV10's flat cluster of 4. ", "With 2 Fe, a flat structure that was about 0.7 eV lower on the rough settings didn't keep that form as it was relaxed further. So the flat one that is left lies high, and the energies that would rest on it are left out.", "With 5 Fe, a heaped structure that was about 1.0 eV lower on the rough settings didn't keep that form as it was relaxed further. So the heaped one that is left lies high, and the energies that would rest on it are left out.", "With 2, 3, 4 and 5 Fe a reacted structure lies lower in r²SCAN+rVV10, so the intact ones that the energies use are only metastable.", "The program questioned the state or energy of the lone adatom in HSE06+D3(BJ) (dispersion_reference_change), the flat cluster of 4 in HSE06+D3(BJ) (dispersion_reference_change) and the clean slab in HSE06+D3(BJ) (dispersion_reference_change)."]}, "run_times": ["relaxations with a learned potential, and not DFT, 5 runs (77 atoms): 1 to 23 s each on one shared H100.", "search for a cluster's structures on the learned potential PET-MAD-S v1.6.0 (77 atoms): 1,178 s on 8 vCPUs (AMD EPYC).", "search for a cluster's structures on the learned potential PET-OMat-S v1.0.0 (77 atoms): 473 s on 8 vCPUs (AMD EPYC).", "r²SCAN+rVV10 points of a first look at a cluster, in the DFT code, 13 runs (77 atoms): 10 to 15 s each on one H100.", "r²SCAN+rVV10 points of a first look at a cluster (first steps chosen on PET-MAD-S v1.6.0, corrected to them), in the DFT code, 17 runs (77 atoms): 17 to 36 s each on one H100.", "r²SCAN+rVV10 points of a first look at a cluster (first steps chosen on PET-OMat-S v1.0.0, corrected to them), in the DFT code, 18 runs (77 atoms): 17 to 35 s each on one H100.", "r²SCAN+rVV10 points that relax a cluster (first steps chosen on PET-OMat-S v1.0.0, corrected to them), in the DFT code, 9 runs (77 atoms): 15 to 51 s each on one H100.", "r²SCAN+rVV10 points that relax a cluster, in the DFT code, 5 runs (77 atoms): 9 to 26 s each on one H100.", "r²SCAN+rVV10 points that relax a cluster, with the search for lower states, in the DFT code, 5 runs (77 atoms): 34 to 78 s each on one H100.", "search for a cluster's structures at the lone adatom's depth, on the learned potential PET-MAD-S v1.6.0, 4 runs (77 atoms): 156 to 274 s each on 16 vCPUs (AMD EPYC, Intel Xeon).", "search for a cluster's structures at the lone adatom's depth, on the learned potential PET-OMat-S v1.0.0, 4 runs (77 atoms): 98 to 168 s each on 16 vCPUs (AMD EPYC, Intel Xeon).", "r²SCAN+rVV10 points that relax a cluster (first steps chosen on PET-MAD-S v1.6.0, corrected to them), in the DFT code, 3 runs (77 atoms): 30 to 49 s each on one H100.", "r²SCAN+rVV10 points that relax a cluster, with the search for lower states (first steps chosen on PET-OMat-S v1.0.0, corrected to them), in the DFT code, 3 runs (77 atoms): 35 to 44 s each on one H100.", "r²SCAN+rVV10 points that relax a cluster, with the search for lower states (first steps chosen on PET-MAD-S v1.6.0, corrected to them), in the DFT code (77 atoms): 46 s on one H100.", "PBEsol points that relax a cluster, with the search for lower states, in the DFT code, 2 runs (77 atoms): 21 to 28 s each on one H100.", "rev-vdW-DF2 points that relax a cluster, with the search for lower states, in the DFT code, 2 runs (77 atoms): 24 to 41 s each on one H100.", "r²SCAN+rVV10 single points of a cluster lifted off its slab, with the search for lower states, in the DFT code, 2 runs (5 atoms): 20 to 46 s each on one H100."]}